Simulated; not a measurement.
{"formula": "Y6In2BO", "space_group": "Fm-3m", "property": "orbital make-up of the electronic states", "method": {"name": "r²SCAN, with Löwdin's projections of the states", "program": "our DFT code", "known_error": "In our tests on 61 crystals, our DFT code and VASP agreed within 0.05 eV on a centre and 1 point on a share nine times in ten, but another choice of orbitals often changes a share by 10 to 60% of itself, and typically moves a centre by 0.1 eV, or by 0.3 for an early metal's d and 0.7 for a metal's p."}, "notes": ["Our DFT code projects the states on free atoms' orbitals, made orthogonal by Löwdin's method, and our own script averages over energy, so counts and shares are approximate.", "A shell's centre is the mean energy of the middle 80% of its filled states, over all its element's atoms, and its marks are the means around their 10% and 90% points. Its count includes its share of the bonds, so a formally empty shell has one too.", "What a shell has below the lowest energy that is counted, as in the 2s bands of N, O and F, is left out, so its count can be short.", "Energies are from the Fermi level, and states are counted down to −12 eV, or −17 for In 5s. A shell may have gaps between its marks, so its centre is a mean and needn't be a level. Weight in a distant band can pull a mark far out, and the centre too.", "Densities of states are of both spins, and are converged to about 5%, except beside narrow peaks and in dips. Those at the Fermi level are averaged over about 0.1 eV, so beside a steep edge they take in its tail.", "The rest of the states lies in shells that aren't named, such as most elements' outer s, or in no orbital, as between the atoms. Most metals' empty p shells aren't projected on, so their neighbours' counts and shares take in part of that weight.", "The d shell of Y is wide enough to take in part of the neighbours' states, so its weight in the filled states and at the Fermi level can be too high.", "These states are calculated without spin–orbit coupling, which would split In 5p."], "structure": {"cell": {"a": 9.825}, "sites": [["Y", "24e", 0.2511, 0, 0], ["In", "8c", 0.25, 0.25, 0.25], ["B", "4a", 0, 0, 0], ["O", "4b", 0.5, 0.5, 0.5]], "relaxed_in": "r²SCAN", "starting_structure": "a guess, made by putting other elements into another crystal's structure, and relaxing or resizing it with learned potentials"}, "values": {"filled_shells": {"Y 4d": {"electrons_per_atom": 1.9, "centre_eV": -1.97, "lower_mark_eV": -5.8, "upper_mark_eV": -0.6}, "In 5s": {"electrons_per_atom": 1.2, "centre_eV": -5.61, "lower_mark_eV": -6.3, "upper_mark_eV": -4.6}, "In 5p": {"electrons_per_atom": 2.6, "centre_eV": -1.6, "lower_mark_eV": -2.8, "upper_mark_eV": -0.9}, "B 2p": {"electrons_per_atom": 2.6, "centre_eV": -1.52, "lower_mark_eV": -2.5, "upper_mark_eV": -1.0}, "O 2p": {"electrons_per_atom": 4.9, "centre_eV": -5.95, "lower_mark_eV": -6.5, "upper_mark_eV": -4.8}}, "states_at_the_fermi_level_per_eV_per_atom": 0.34, "mean_states_per_eV_per_atom_in_ranges_from_the_fermi_level": {"−1.5 to 0 eV": 0.76, "−0.3 to 0 eV": 0.26, "0 to 0.3 eV": 0.4, "0 to 1.5 eV": 0.69}, "shares_at_the_fermi_level_percent": {"Y 4d": 94, "B 2p": 1, "In 5p": 1, "O 2p": 1, "the rest": 3}, "states_at_the_fermi_level_per_eV_per_atom_of_its_element": {"Y 4d": 0.54, "In 5s": 0.001, "In 5p": 0.018, "B 2p": 0.039, "O 2p": 0.019}}, "ground_state": {"method": "r²SCAN", "program": "our DFT code", "energy_above_hull_meV_per_atom": 0, "magnetic_order": "none"}, "notes_on_the_results": {"notes": ["Within 1.5 eV of the Fermi level the density of states, per eV and atom and averaged over about 0.1 eV, is highest (2.94) at −1.05 eV. It stays above half of that from −1.23 to −0.93 eV. Within 1.5 eV of the Fermi level it is lowest (0.059) at −0.55 eV."]}, "run_times": {"this_property": ["Our DFT code, r²SCAN single point with density of states (10 atoms, 6×6×6 k-mesh, 12×12×12 k-mesh for the density of states): 29 s on 4 vCPUs (AMD EPYC)."]}}